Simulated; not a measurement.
{"subject": "Diffusion of S along the coincidence interface of Rh(111) with N-terminated WC-type TaN(0001)", "series": ["Solutes and the host's own atoms diffusing along the coincidence interface of Rh(111) with N-terminated WC-type TaN(0001), in which the moving element changes", "Diffusion of S along interfaces of Rh (fcc), in which the liner or cap changes"], "method": "Plane-wave PAW r²SCAN, at a cutoff of 510 eV, with no spin–orbit coupling, zero-point energy, tunnelling or entropy. The periodic cell has 187 sites and one defect, 10.7 Å from its images. Its size is fixed, as are the atoms at its second interface, 12.8 Å away through the Rh and 9.9 Å on the other side. The perfect crystal's cell has 108 sites, and meshes that are about as dense. A learned potential proposed the defect's forms and the hops between them, some of several atoms at once, from 4.5 Å into the Rh, where heights are negative, to 1.0 Å beyond the interface. The guest wasn't tried on the sites of the TaN or inside that, where it may lie lower. An optimiser of ours then relaxed on r²SCAN's forces the forms that might be lowest, and the forms and saddles of the lowest routes, aiming at 0.03 eV/Å, on 4 k-points and with a Gaussian smearing of 0.25 eV. Those runs had no spin. It passed by those of the host's hops that the potential, corrected by the case's DFT results, put about 0.3 eV or more under their route's top. Hops in which atoms pass from site to site in a ring round the cell were left out. Each relaxed hop was traced from end to end, in steps that move no atom by more than about 1 Å, so a short one may have no points but its ends and its top. No frequencies were calculated. Each energy is a single point on 25 k-points, with a search for lower electronic states, extrapolated from a smearing of 0.15 eV. There the program solves a few k-points and interpolates to the rest, and the search's trials take a coarser mesh. The other methods are such single points on r²SCAN's deciding structures, on 25 k-points, scaled to their own volume of Rh: PBEsol (480 eV, lengths × 0.9943) and RPBE (480 eV, lengths × 1.0142). Lengths, charges and moments are r²SCAN's. A route is a chain of hops that carries S on without end, at least partly along the named direction, and its migration barrier is its highest point over that defect's lowest form. A guest and its vacancy or extra atom travel together, within about half the cell's width, so routes on which they part are left out. Each activation energy counts from the lowest state in its own cell, so where the interface binds the mover it can have a higher one than the crystal and still carry more. An activation energy adds the cost of forming that defect from the lowest state of S in the same cell, with the host's atoms taken from or given to the perfect crystal.", "known_errors": "In random cases without a gap, a second search, twice as hard and on another potential, changed the easiest direction's value by 0.03 eV on average (2% of the mean value), and by over 0.1 eV in 4 of 32, and the other direction's by 0.02 eV on average (1% of the mean value), and by over 0.1 eV in 3 of 32. In tests, mostly of metals' grain boundaries, a new search in a cell of about twice the area changed the easiest direction's value by 0.15 eV on average (8% of the mean value), and by over 0.1 eV in 7 of 12, and the other direction's by 0.13 eV on average (6% of the mean value), and by over 0.1 eV in 3 of 11. One ordered boundary or interface at 0 K isn't a real one, which is more disordered and has many routes.", "lab_check": "This sort missed its lab check, of activation energies along wires' interfaces. Differences between liners or caps were off by 0.39 eV, or 128% of their measured size. Real liners and caps are often amorphous, and ours are crystals.", "clean_interface": {"method": "r²SCAN", "surface_cells_of_wire_and_partner": [16, 13], "angle_between_their_shortest_lattice_vectors_deg": 13.9, "wire_strain_percent": 0, "partner_principal_strains_percent": [1.5, 1.5], "wire_thickness_A": 12.8, "partner_thickness_A": 10.0, "wire_atoms_in_a_full_layer": 16, "wire_atoms_added_at_the_interface": 0, "wires_outer_layers": [{"atoms": 16, "spacing_from_the_partners_first_layer_A": 1.81}], "pairs_across_the_interface": {"Rh-N": {"shortest_A": 1.97, "within_2.56_A": {"pairs_per_nm2": 19.0, "mean_A": 2.11}}, "Rh-Ta": {"shortest_A": 2.96, "within_3.74_A": {"pairs_per_nm2": 33.0, "mean_A": 3.38}}}, "work_of_parting_one_layer_within_the_wire_J_m2": 4.37, "found_by": "learned potentials' searches over translations and the number of the wire's atoms, with the lowest forms relaxed in r²SCAN. The orientation and termination were chosen, and the interface was kept sharp."}, "in_the_perfect_crystal": [{"defect": "S on a site", "searched": {"PET-MAD": {"starts": 5, "forms": 1}, "r²SCAN": {"forms": 1}}, "forms": [{"form": "A", "S": {"neighbours_A": {"Rh": [2.34, 2.34, 2.34, 2.34]}, "next_atom_beyond_those_A": 2.76, "Voronoi_volume_A3": 13.6, "from_the_nearest_Rh_site_A": 0.58, "Bader_charge_e": -0.33}, "over_the_lowest_form_eV": {"r²SCAN": 0.0}}], "lowest_form_over_the_lowest_state_of_S_here_eV": {"r²SCAN": 0.0, "PBEsol": 0.0, "RPBE": 0.0}}, {"defect": "S in place of Rh, with one Rh vacancy", "searched": {"PET-MAD": {"starts": 20, "forms": 13, "paths": 156}, "r²SCAN": {"forms": 2, "paths": 8, "further_tops_looked_at": 1}}, "forms": [{"form": "A", "S": {"neighbours_A": {"Rh": [2.31, 2.31, 2.32, 2.32]}, "next_atom_beyond_those_A": 2.85, "Voronoi_volume_A3": 15.9, "from_the_nearest_Rh_site_A": 0.9, "Bader_charge_e": -0.32}, "emptiest_Rh_site_before_it_was_emptied": {"neighbours_A": {"Rh": [2.69, 2.69, 2.69, 2.69, 2.69, 2.69, 2.69, 2.69, 2.69, 2.69, 2.69, 2.69]}, "next_atom_beyond_those_A": 3.8, "Voronoi_volume_A3": 13.7}, "nearest_atom_to_that_site_now_A": 1.79, "S_to_that_A": 1.79, "over_the_lowest_form_eV": {"r²SCAN": 0.0}}, {"form": "B", "S": {"neighbours_A": {"Rh": [2.29, 2.3, 2.43, 2.45]}, "next_atom_beyond_those_A": 2.74, "Voronoi_volume_A3": 14.9, "from_the_nearest_Rh_site_A": 0.53, "Bader_charge_e": -0.34}, "emptiest_Rh_site_before_it_was_emptied": {"neighbours_A": {"Rh": [2.69, 2.69, 2.69, 2.69, 2.69, 2.69, 2.69, 2.69, 2.69, 2.69, 2.69, 2.69]}, "next_atom_beyond_those_A": 3.8, "Voronoi_volume_A3": 13.7}, "nearest_atom_to_that_site_now_A": 2.56, "S_to_that_A": 2.56, "over_the_lowest_form_eV": {"r²SCAN": 0.26}}], "lowest_form_over_the_lowest_state_of_S_here_eV": {"r²SCAN": 1.12, "PBEsol": 1.4, "RPBE": 1.12}, "main_hops": [{"hop": 1, "between_forms": ["B", "A"], "atoms_that_move_A": [["S", 1.69]], "S_at_the_top": {"neighbours_A": {"Rh": [2.27, 2.32, 2.45, 2.57, 2.66, 2.82, 2.86]}, "next_atom_beyond_those_A": 2.94, "Voronoi_volume_A3": 15.0, "Bader_charge_e": -0.35}, "top_over_its_two_ends_eV": {"r²SCAN": [0.0, 0.26]}, "top_over_the_lowest_form_eV": {"r²SCAN": 0.26}}, {"hop": 2, "between_forms": ["B", "A"], "atoms_that_move_A": [["Rh", 2.6]], "Rh_at_the_top": {"neighbours_A": {"S": [2.23], "Rh": [2.47, 2.56, 2.64, 2.64, 2.84]}, "next_atom_beyond_those_A": 3.09, "Voronoi_volume_A3": 17.2, "Bader_charge_e": 0.13}, "top_over_its_two_ends_eV": {"r²SCAN": [0.79, 1.05]}, "top_over_the_lowest_form_eV": {"r²SCAN": 1.05}}], "lowest_route_in_any_direction": {"hops_in_a_repeat": 6, "repeat_A": 2.69, "highest_hop": 2, "migration_barrier_eV": {"r²SCAN": 1.05, "PBEsol": 1.11, "RPBE": 0.96}}}, {"defect": "S as an interstitial, or on a site beside an interstitial Rh atom", "searched": {"PET-MAD": {"starts": 45, "forms": 3, "paths": 24}, "r²SCAN": {"forms": 2, "paths": 1}}, "forms": [{"form": "A", "S": {"neighbours_A": {"Rh": [2.13, 2.13, 2.13, 2.13, 2.13, 2.13]}, "next_atom_beyond_those_A": 3.34, "Voronoi_volume_A3": 9.7, "from_the_nearest_Rh_site_A": 1.9, "Bader_charge_e": -0.2}, "over_the_lowest_form_eV": {"r²SCAN": 0.0}}, {"form": "B", "S": {"neighbours_A": {"Rh": [2.04, 2.04, 2.04, 2.04]}, "next_atom_beyond_those_A": 3.17, "Voronoi_volume_A3": 11.7, "from_the_nearest_Rh_site_A": 1.64, "Bader_charge_e": -0.05}, "over_the_lowest_form_eV": {"r²SCAN": 1.39}}], "lowest_form_over_the_lowest_state_of_S_here_eV": {"r²SCAN": 0.86, "PBEsol": 1.03, "RPBE": 0.73}, "main_hops": [{"hop": 1, "between_forms": ["B", "A"], "atoms_that_move_A": [["S", 1.64]], "S_at_the_top": {"neighbours_A": {"Rh": [2.01, 2.01, 2.02, 2.27]}, "next_atom_beyond_those_A": 2.66, "Voronoi_volume_A3": 10.9, "Bader_charge_e": -0.14}, "top_over_its_two_ends_eV": {"r²SCAN": [0.48, 1.87]}, "top_over_the_lowest_form_eV": {"r²SCAN": 1.87}}], "lowest_route_in_any_direction": {"hops_in_a_repeat": 2, "repeat_A": 2.69, "highest_hop": 1, "migration_barrier_eV": {"r²SCAN": 1.87, "PBEsol": 1.97, "RPBE": 1.74}}}], "at_the_interface": [{"defect": "S on a site", "searched": {"PET-MAD": {"starts": 28, "forms": 15}, "r²SCAN": {"forms": 3}}, "forms": [{"form": "A", "S": {"height_A": -1.51, "neighbours_A": {"Rh": [2.27, 2.27, 2.3]}, "next_atom_beyond_those_A": 2.57, "Voronoi_volume_A3": 13.3, "from_the_nearest_Rh_site_A": 0.58, "Bader_charge_e": -0.29}, "over_the_lowest_form_eV": {"r²SCAN": 0.0}}, {"form": "B", "S": {"height_A": -1.5, "neighbours_A": {"Rh": [2.29, 2.31, 2.31, 2.38, 2.47, 2.59], "N": [2.83]}, "next_atom_beyond_those_A": 2.92, "Voronoi_volume_A3": 12.8, "from_the_nearest_Rh_site_A": 0.64, "Bader_charge_e": -0.29}, "over_the_lowest_form_eV": {"r²SCAN": 0.1}}], "lowest_form_over_the_lowest_state_of_S_here_eV": {"r²SCAN": 0.0, "PBEsol": 0.0, "RPBE": 0.08}}, {"defect": "S in place of Rh, with one Rh vacancy", "searched": {"PET-MAD": {"starts": 292, "forms": 273, "paths": 226}, "r²SCAN": {"forms": 18, "paths": 11, "further_tops_looked_at": 3}}, "forms": [{"form": "A", "S": {"height_A": -1.5, "neighbours_A": {"Rh": [2.24, 2.32, 2.33, 2.41, 2.55, 2.81], "N": [2.75]}, "next_atom_beyond_those_A": 2.93, "Voronoi_volume_A3": 13.9, "from_the_nearest_Rh_site_A": 0.55, "Bader_charge_e": -0.29}, "emptiest_Rh_site_before_it_was_emptied": {"height_A": -0.95, "neighbours_A": {"N": [2.15]}, "next_atom_beyond_those_A": 2.58, "Voronoi_volume_A3": 13.0}, "nearest_atom_to_that_site_now_A": 2.19, "S_to_that_A": 2.73, "over_the_lowest_form_eV": {"r²SCAN": 0.0}}, {"form": "B", "S": {"height_A": -1.49, "neighbours_A": {"Rh": [2.23, 2.28, 2.33, 2.38]}, "next_atom_beyond_those_A": 2.66, "Voronoi_volume_A3": 13.8, "from_the_nearest_Rh_site_A": 0.62, "Bader_charge_e": -0.27}, "emptiest_Rh_site_before_it_was_emptied": {"height_A": -0.95, "neighbours_A": {"N": [2.15]}, "next_atom_beyond_those_A": 2.58, "Voronoi_volume_A3": 13.0}, "nearest_atom_to_that_site_now_A": 2.22, "S_to_that_A": 2.54, "over_the_lowest_form_eV": {"r²SCAN": 0.04}}, {"form": "C", "S": {"height_A": -1.5, "neighbours_A": {"Rh": [2.26, 2.26, 2.35, 2.4, 2.46, 2.49]}, "next_atom_beyond_those_A": 2.87, "Voronoi_volume_A3": 13.6, "from_the_nearest_Rh_site_A": 0.7, "Bader_charge_e": -0.27}, "emptiest_Rh_site_before_it_was_emptied": {"height_A": -0.95, "neighbours_A": {"N": [2.15]}, "next_atom_beyond_those_A": 2.58, "Voronoi_volume_A3": 13.0}, "nearest_atom_to_that_site_now_A": 2.22, "S_to_that_A": 2.7, "over_the_lowest_form_eV": {"r²SCAN": 0.11}}, {"form": "D", "S": {"height_A": -1.47, "neighbours_A": {"Rh": [2.27, 2.33, 2.35, 2.36, 2.47, 2.48]}, "next_atom_beyond_those_A": 2.77, "Voronoi_volume_A3": 13.2, "from_the_nearest_Rh_site_A": 0.6, "Bader_charge_e": -0.3}, "emptiest_Rh_site_before_it_was_emptied": {"height_A": -0.87, "neighbours_A": {"N": [2.12]}, "next_atom_beyond_those_A": 2.63, "Voronoi_volume_A3": 13.0}, "nearest_atom_to_that_site_now_A": 2.16, "S_to_that_A": 2.77, "over_the_lowest_form_eV": {"r²SCAN": 0.25}}, {"form": "E", "S": {"height_A": -1.45, "neighbours_A": {"Rh": [2.25, 2.3, 2.37, 2.38, 2.39, 2.51]}, "next_atom_beyond_those_A": 2.79, "Voronoi_volume_A3": 13.0, "from_the_nearest_Rh_site_A": 0.66, "Bader_charge_e": -0.29}, "emptiest_Rh_site_before_it_was_emptied": {"height_A": -0.87, "neighbours_A": {"N": [2.12]}, "next_atom_beyond_those_A": 2.63, "Voronoi_volume_A3": 13.0}, "nearest_atom_to_that_site_now_A": 2.09, "S_to_that_A": 2.58, "over_the_lowest_form_eV": {"r²SCAN": 0.26}}, {"form": "F", "S": {"height_A": -1.49, "neighbours_A": {"Rh": [2.26, 2.29, 2.35, 2.4, 2.42, 2.55]}, "next_atom_beyond_those_A": 2.85, "Voronoi_volume_A3": 13.1, "from_the_nearest_Rh_site_A": 0.65, "Bader_charge_e": -0.3}, "emptiest_Rh_site_before_it_was_emptied": {"height_A": -0.87, "neighbours_A": {"N": [2.12]}, "next_atom_beyond_those_A": 2.63, "Voronoi_volume_A3": 13.0}, "nearest_atom_to_that_site_now_A": 2.21, "S_to_that_A": 2.62, "over_the_lowest_form_eV": {"r²SCAN": 0.58}}, {"form": "G", "S": {"height_A": -1.47, "neighbours_A": {"Rh": [2.18, 2.32, 2.37, 2.42, 2.46, 2.52], "N": [2.75]}, "next_atom_beyond_those_A": 3.01, "Voronoi_volume_A3": 13.3, "from_the_nearest_Rh_site_A": 0.72, "Bader_charge_e": -0.29}, "emptiest_Rh_site_before_it_was_emptied": {"height_A": -0.81, "neighbours_A": {"N": [2.22, 2.23]}, "next_atom_beyond_those_A": 2.58, "Voronoi_volume_A3": 12.9}, "nearest_atom_to_that_site_now_A": 2.25, "S_to_that_A": 2.55, "over_the_lowest_form_eV": {"r²SCAN": 0.61}}], "lowest_form_over_the_lowest_state_of_S_here_eV": {"r²SCAN": 0.05, "PBEsol": 0.26, "RPBE": 0.0}, "main_hops": [{"hop": 1, "between_forms": ["G", "E"], "atoms_that_move_A": [["S", 2.32]], "S_at_the_top": {"height_A": -1.58, "neighbours_A": {"Rh": [2.13, 2.2, 2.27, 2.38, 2.7], "N": [2.58]}, "next_atom_beyond_those_A": 3.18, "Voronoi_volume_A3": 15.2, "Bader_charge_e": -0.23}, "top_over_its_two_ends_eV": {"r²SCAN": [0.67, 1.02]}, "top_over_the_lowest_form_eV": {"r²SCAN": 1.28}}, {"hop": 2, "between_forms": ["D", "F"], "atoms_that_move_A": [["Rh", 2.62]], "Rh_at_the_top": {"height_A": -0.9, "neighbours_A": {"N": [2.0], "S": [2.36], "Rh": [2.55, 2.59]}, "next_atom_beyond_those_A": 2.84, "Voronoi_volume_A3": 15.6, "Bader_charge_e": 0.35}, "top_over_its_two_ends_eV": {"r²SCAN": [1.25, 0.93]}, "top_over_the_lowest_form_eV": {"r²SCAN": 1.51}}], "lowest_route_along_[-101]": {"hops_in_a_repeat": 18, "repeat_A": {"[-101]": 5.37, "[1-21]": 9.31}, "highest_hop": 2, "migration_barrier_eV": {"r²SCAN": 1.51, "PBEsol": 1.83, "RPBE": 1.3}}, "lowest_route_along_[1-21]": {"hops_in_a_repeat": 18, "repeat_A": {"[-101]": 5.37, "[1-21]": 9.31}, "highest_hop": 2, "migration_barrier_eV": {"r²SCAN": 1.51, "PBEsol": 1.83, "RPBE": 1.3}}}, {"defect": "S as an interstitial, or on a site beside an interstitial Rh atom", "not_calculated": "The learned potential put this defect's forms, and any routes that it found, over 1 eV above another's."}], "result": {"in the perfect crystal": {"carried_in_r²SCAN_by": "S in place of Rh, with one Rh vacancy", "activation_energy_eV": {"r²SCAN": 2.17, "PBEsol": 2.51, "RPBE": 2.08}}, "along [-101]": {"carried_in_r²SCAN_by": "S in place of Rh, with one Rh vacancy", "activation_energy_eV": {"r²SCAN": 1.55, "PBEsol": 2.08, "RPBE": 1.3}}, "along [1-21]": {"carried_in_r²SCAN_by": "S in place of Rh, with one Rh vacancy", "activation_energy_eV": {"r²SCAN": 1.55, "PBEsol": 2.08, "RPBE": 1.3}}, "segregation_energy_eV_negative_if_bound": {"r²SCAN": -1.3, "PBEsol": -1.24, "RPBE": -1.44}, "easiest_top_over_the_lowest_state_in_the_perfect_crystal_eV": {"r²SCAN": 0.25, "PBEsol": 0.84, "RPBE": -0.14}, "easiest_direction_less_the_perfect_crystal_eV": {"r²SCAN": -0.62, "PBEsol": -0.42, "RPBE": -0.77}, "agreement": "The methods agree on the sign. In r²SCAN, PBEsol and RPBE the activation energy is lower along the interface. They span 0.35 eV, or 45% of the largest.", "with_the_segregation_energy_counted": {"about": "That difference plus the segregation energy is the change in the activation energy of the flux of S, while it's dilute and in equilibrium with the perfect crystal. A strongly bound one soon fills its sites, and then gains less.", "easiest_direction_less_the_perfect_crystal_eV": {"r²SCAN": -1.92, "PBEsol": -1.66, "RPBE": -2.22}, "agreement": "The methods agree on the sign. In r²SCAN, PBEsol and RPBE that flux has a lower activation energy along the interface. They span 0.56 eV, or 25% of the largest."}, "log10_rates": {"about": "The common logarithm of (kT/h) exp(−E/kT), per second, with that activation energy as E. The prefactor is assumed, and entropies and correlation are left out, so it may be off by a few powers of ten.", "at_100_C": {"easiest direction": {"r²SCAN": -8.0, "PBEsol": -15.2, "RPBE": -4.7, "spread": 10.5}, "perfect crystal": {"r²SCAN": -16.4, "PBEsol": -21.0, "RPBE": -15.2, "spread": 5.8}}, "at_400_C": {"easiest direction": {"r²SCAN": 1.5, "PBEsol": -2.4, "RPBE": 3.4, "spread": 5.8}, "perfect crystal": {"r²SCAN": -3.1, "PBEsol": -5.6, "RPBE": -2.4, "spread": 3.2}}}}, "structures": {"of": "S in place of Rh, with one Rh vacancy, at the interface, relaxed in r²SCAN", "cell_A": [[10.7495, 0.0, 0.0], [-5.3747, 9.3093, 0.0], [-5.3747, 3.1031, 22.7178]], "interface_at_z_A": 11.36, "symbols": "Ta Ta Ta Ta Ta Ta Ta Ta Ta Ta Ta Ta Ta N N N N N N N N N N N N N Rh Rh Rh Rh Rh Rh Rh Rh Rh Rh Rh Rh Rh Rh Rh Rh N N N N N N N N N N N N N Ta Ta Ta Ta Ta Ta Ta Ta Ta Ta Ta Ta Ta N N N N N N N N N N N N N Ta Ta Ta Ta Ta Ta Ta Ta Ta Ta Ta Ta Ta N N N N N N N N N N N N N Rh Rh Rh Rh Rh Rh Rh Rh Rh Rh Rh Rh Rh Rh Rh Rh Rh Rh Rh Rh Rh Rh Rh Rh Rh Rh Rh Rh Rh Rh Rh Rh Rh Rh Rh Rh Rh Rh Rh Rh Rh Rh Rh Rh Rh Rh Rh Rh Rh Rh Rh Rh Rh Rh Rh Rh Rh Rh Rh Rh Rh Rh Rh Rh Rh Rh Rh Rh Rh Rh Rh Rh Rh Rh Rh Rh Rh Rh S", "lowest_form_A": [[-6.62, 8.13, 19.21], [-4.56, 5.95, 19.21], [-3.71, 8.82, 19.21], [-2.48, 3.8, 19.22], [-1.65, 6.66, 19.21], [-0.82, 9.54, 19.24], [-5.77, 10.99, 19.21], [0.41, 4.53, 19.25], [1.22, 7.4, 19.22], [-8.69, 10.27, 19.24], [-2.89, 11.7, 19.22], [3.28, 5.26, 19.21], [5.36, 3.09, 19.24], [-4.96, 7.64, 20.31], [-2.95, 5.47, 20.34], [-2.09, 8.3, 20.35], [-0.82, 3.29, 20.44], [-0.05, 6.22, 20.44], [0.83, 9.04, 20.45], [-4.1, 10.46, 20.34], [2.1, 4.08, 20.44], [2.9, 6.97, 20.34], [-6.98, 9.79, 20.35], [-1.27, 11.22, 20.45], [-5.83, 4.81, 20.35], [-9.08, 11.95, 20.45], [-10.26, 12.28, 22.18], [-6.22, 5.25, 22.24], [-7.64, 7.53, 22.23], [-9.04, 9.9, 22.18], [-7.67, 12.32, 22.11], [-3.53, 5.37, 22.23], [-4.96, 7.64, 22.28], [-6.4, 9.91, 22.24], [-5.09, 12.29, 22.23], [-0.87, 5.41, 22.23], [-2.27, 7.74, 22.24], [-3.72, 10.01, 22.23], [-2.29, 12.26, 22.11], [1.81, 5.2, 22.23], [0.44, 7.64, 22.11], [-0.96, 10.03, 22.18], [-4.98, 7.61, 12.34], [-2.97, 5.47, 12.33], [-2.12, 8.29, 12.32], [-0.89, 3.31, 12.23], [-0.07, 6.16, 12.25], [0.8, 9.02, 12.2], [-4.14, 10.45, 12.29], [2.07, 3.98, 12.3], [2.9, 6.9, 12.31], [-7.02, 9.75, 12.29], [4.11, 1.89, 12.24], [4.92, 4.79, 12.31], [7.0, 2.6, 12.23], [-6.65, 8.1, 13.44], [-4.58, 5.93, 13.46], [-3.74, 8.81, 13.45], [-2.5, 3.78, 13.44], [-1.67, 6.64, 13.44], [-0.84, 9.52, 13.42], [-5.81, 10.97, 13.41], [0.39, 4.5, 13.39], [1.21, 7.36, 13.42], [2.04, 10.24, 13.42], [2.47, 2.35, 13.44], [3.26, 5.22, 13.44], [5.35, 3.07, 13.43], [-4.98, 7.62, 14.94], [-2.91, 5.46, 14.94], [-2.08, 8.34, 14.93], [-0.84, 3.32, 14.91], [-0.02, 6.18, 14.92], [0.8, 9.05, 14.91], [-4.14, 10.49, 14.92], [2.05, 4.04, 14.94], [2.86, 6.91, 14.93], [-7.06, 9.77, 14.92], [-1.25, 11.2, 14.92], [4.94, 4.75, 14.93], [-3.74, 2.59, 14.92], [-6.63, 8.1, 16.33], [-4.56, 5.95, 16.33], [-3.73, 8.82, 16.33], [-2.49, 3.8, 16.33], [-1.67, 6.66, 16.33], [-0.84, 9.53, 16.33], [-5.8, 10.97, 16.32], [0.4, 4.52, 16.33], [1.22, 7.38, 16.33], [2.05, 10.25, 16.33], [2.47, 2.37, 16.33], [3.29, 5.24, 16.33], [5.36, 3.08, 16.34], [-4.97, 7.63, 17.72], [-2.91, 5.46, 17.72], [-2.07, 8.34, 17.73], [-0.83, 3.33, 17.74], [-0.01, 6.18, 17.74], [0.81, 9.06, 17.75], [-4.13, 10.5, 17.72], [2.05, 4.06, 17.74], [2.87, 6.92, 17.72], [-7.04, 9.78, 17.73], [-1.24, 11.21, 17.75], [4.94, 4.76, 17.73], [-3.73, 2.61, 17.75], [-3.59, 8.42, 1.66], [0.46, 1.45, 1.68], [-0.91, 3.76, 1.7], [-2.29, 6.07, 1.69], [-0.94, 8.42, 1.68], [3.13, 1.46, 1.67], [1.77, 3.79, 1.7], [0.41, 6.1, 1.7], [1.75, 8.44, 1.67], [5.8, 1.44, 1.69], [4.46, 3.8, 1.68], [3.1, 6.13, 1.69], [4.45, 8.44, 1.66], [8.5, 1.43, 1.68], [7.14, 3.75, 1.68], [5.79, 6.09, 1.66], [-2.26, 7.67, 3.85], [1.77, 0.67, 3.85], [0.43, 3.0, 3.88], [-0.92, 5.34, 3.88], [0.44, 7.68, 3.87], [4.46, 0.69, 3.86], [3.13, 3.0, 3.87], [1.78, 5.34, 3.87], [3.13, 7.67, 3.87], [7.15, 0.68, 3.86], [5.81, 3.0, 3.87], [4.47, 5.33, 3.88], [-4.94, 7.67, 3.86], [-0.92, 0.68, 3.86], [-2.26, 3.0, 3.87], [-3.6, 5.33, 3.88], [-0.92, 6.91, 6.03], [-2.25, 9.23, 6.06], [1.79, 2.22, 6.03], [0.44, 4.57, 6.04], [1.78, 6.91, 6.06], [0.44, 9.24, 6.09], [4.47, 2.25, 6.09], [3.13, 4.57, 6.04], [4.48, 6.9, 6.05], [3.13, 9.23, 6.08], [7.16, 2.25, 6.09], [5.81, 4.56, 6.08], [-3.59, 6.89, 6.05], [-4.94, 9.22, 6.05], [-0.9, 2.25, 6.07], [-2.24, 4.57, 6.07], [0.45, 6.2, 8.21], [-0.89, 8.51, 8.27], [3.1, 1.49, 8.26], [1.75, 3.73, 8.19], [3.18, 6.1, 8.27], [1.82, 8.49, 8.28], [5.82, 1.5, 8.27], [4.49, 3.76, 8.3], [5.85, 6.12, 8.24], [4.47, 8.45, 8.26], [8.52, 1.52, 8.29], [7.2, 3.82, 8.29], [-2.2, 6.18, 8.24], [-3.6, 8.47, 8.24], [0.41, 1.48, 8.26], [-0.89, 3.82, 8.3], [0.48, 7.87, 10.52], [-0.98, 10.22, 10.5], [2.84, 3.19, 10.59], [4.63, 5.28, 10.43], [3.15, 7.58, 10.46], [1.82, 10.05, 10.45], [6.0, 3.04, 10.52], [-3.44, 5.42, 10.41], [-4.92, 7.67, 10.38], [-6.32, 9.98, 10.45], [-2.01, 3.15, 10.56], [-0.71, 5.52, 10.44], [-2.22, 7.8, 10.41], [-3.68, 10.06, 10.39], [1.75, 5.22, 9.86]], "top_of_the_easiest_route_A": [[-6.62, 8.13, 19.21], [-4.56, 5.95, 19.21], [-3.71, 8.82, 19.21], [-2.48, 3.8, 19.22], [-1.65, 6.66, 19.21], [-0.82, 9.54, 19.24], [-5.77, 10.99, 19.21], [0.41, 4.53, 19.25], [1.22, 7.4, 19.22], [-8.69, 10.27, 19.24], [-2.89, 11.7, 19.22], [3.28, 5.26, 19.21], [5.36, 3.09, 19.24], [-4.96, 7.64, 20.31], [-2.95, 5.47, 20.34], [-2.09, 8.3, 20.35], [-0.82, 3.29, 20.44], [-0.05, 6.22, 20.44], [0.83, 9.04, 20.45], [-4.1, 10.46, 20.34], [2.1, 4.08, 20.44], [2.9, 6.97, 20.34], [-6.98, 9.79, 20.35], [-1.27, 11.22, 20.45], [-5.83, 4.81, 20.35], [-9.08, 11.95, 20.45], [-10.26, 12.28, 22.18], [-6.22, 5.25, 22.24], [-7.64, 7.53, 22.23], [-9.04, 9.9, 22.18], [-7.67, 12.32, 22.11], [-3.53, 5.37, 22.23], [-4.96, 7.64, 22.28], [-6.4, 9.91, 22.24], [-5.09, 12.29, 22.23], [-0.87, 5.41, 22.23], [-2.27, 7.74, 22.24], [-3.72, 10.01, 22.23], [-2.29, 12.26, 22.11], [1.81, 5.2, 22.23], [0.44, 7.64, 22.11], [-0.96, 10.03, 22.18], [-4.98, 7.63, 12.33], [-2.94, 5.49, 12.32], [-2.08, 8.36, 12.33], [-0.88, 3.31, 12.25], [-0.07, 6.2, 12.28], [0.76, 9.04, 12.3], [-4.14, 10.49, 12.32], [2.05, 4.1, 12.3], [2.86, 6.93, 12.3], [-7.07, 9.78, 12.28], [4.08, 1.88, 12.35], [4.92, 4.79, 12.31], [7.02, 2.61, 12.27], [-6.65, 8.13, 13.43], [-4.58, 5.95, 13.44], [-3.73, 8.83, 13.44], [-2.51, 3.8, 13.45], [-1.68, 6.67, 13.45], [-0.85, 9.55, 13.49], [-5.81, 10.97, 13.44], [0.37, 4.52, 13.43], [1.2, 7.4, 13.44], [2.03, 10.26, 13.44], [2.45, 2.41, 13.45], [3.27, 5.26, 13.46], [5.35, 3.1, 13.44], [-4.98, 7.64, 14.94], [-2.92, 5.47, 14.94], [-2.09, 8.35, 14.95], [-0.84, 3.33, 14.93], [-0.03, 6.2, 14.93], [0.81, 9.07, 14.95], [-4.15, 10.51, 14.94], [2.04, 4.07, 14.94], [2.86, 6.93, 14.93], [-7.05, 9.79, 14.92], [-1.26, 11.23, 14.96], [4.94, 4.77, 14.94], [-3.75, 2.62, 14.93], [-6.63, 8.12, 16.32], [-4.57, 5.96, 16.33], [-3.73, 8.83, 16.33], [-2.5, 3.81, 16.34], [-1.67, 6.67, 16.34], [-0.84, 9.55, 16.35], [-5.8, 10.98, 16.33], [0.4, 4.53, 16.34], [1.22, 7.4, 16.34], [2.05, 10.26, 16.34], [2.47, 2.39, 16.34], [3.29, 5.25, 16.34], [5.36, 3.1, 16.34], [-4.97, 7.64, 17.72], [-2.91, 5.47, 17.73], [-2.07, 8.35, 17.74], [-0.83, 3.34, 17.75], [-0.02, 6.19, 17.75], [0.81, 9.07, 17.76], [-4.13, 10.51, 17.73], [2.05, 4.07, 17.75], [2.87, 6.93, 17.73], [-7.04, 9.79, 17.73], [-1.25, 11.22, 17.76], [4.94, 4.77, 17.73], [-3.73, 2.62, 17.76], [-3.59, 8.4, 1.65], [0.46, 1.43, 1.68], [-0.9, 3.74, 1.7], [-2.28, 6.05, 1.68], [-0.94, 8.39, 1.67], [3.13, 1.44, 1.66], [1.77, 3.78, 1.69], [0.4, 6.07, 1.69], [1.75, 8.42, 1.66], [5.8, 1.43, 1.68], [4.46, 3.78, 1.67], [3.1, 6.11, 1.69], [4.46, 8.43, 1.65], [8.51, 1.41, 1.67], [7.15, 3.73, 1.66], [5.79, 6.07, 1.65], [-2.25, 7.63, 3.85], [1.77, 0.64, 3.85], [0.43, 2.98, 3.87], [-0.91, 5.3, 3.88], [0.45, 7.63, 3.84], [4.46, 0.65, 3.82], [3.12, 2.98, 3.84], [1.8, 5.31, 3.88], [3.14, 7.64, 3.86], [7.16, 0.65, 3.84], [5.81, 2.98, 3.83], [4.48, 5.31, 3.85], [-4.93, 7.63, 3.85], [-0.91, 0.65, 3.85], [-2.26, 2.98, 3.85], [-3.6, 5.31, 3.85], [-0.88, 6.83, 6.02], [-2.24, 9.17, 6.01], [1.78, 2.2, 6.01], [0.46, 4.53, 6.06], [1.81, 6.86, 6.05], [0.46, 9.16, 5.98], [4.46, 2.2, 5.99], [3.14, 4.52, 6.05], [4.49, 6.86, 6.04], [3.13, 9.21, 6.06], [7.18, 2.22, 6.02], [5.82, 4.53, 6.04], [-3.58, 6.85, 6.04], [-4.93, 9.19, 6.05], [-0.91, 2.22, 6.05], [-2.25, 4.53, 6.08], [0.55, 6.09, 8.25], [-0.84, 8.36, 8.15], [3.09, 1.4, 8.19], [1.8, 3.71, 8.22], [3.18, 6.03, 8.24], [1.86, 8.41, 8.24], [5.83, 1.41, 8.06], [4.49, 3.71, 8.22], [5.86, 6.07, 8.23], [4.46, 8.41, 8.24], [8.45, 1.47, 8.28], [7.15, 3.74, 8.35], [-2.18, 6.12, 8.24], [-3.6, 8.41, 8.22], [0.38, 1.42, 8.22], [-0.91, 3.81, 8.25], [2.11, 4.93, 10.49], [0.61, 8.12, 10.54], [3.6, 2.56, 10.57], [4.7, 5.14, 10.37], [3.14, 7.45, 10.42], [1.06, 11.3, 10.46], [-3.43, 5.49, 10.41], [-4.93, 7.65, 10.37], [-6.46, 9.97, 10.42], [-2.08, 3.29, 10.59], [-0.6, 5.61, 10.47], [-2.16, 7.89, 10.41], [-3.77, 10.03, 10.44], [0.41, 3.01, 10.31], [-0.76, 9.92, 9.84]]}, "run_times": ["search for forms and paths on the learned potential PET-MAD, 22 runs (107 to 187 atoms): 3 to 1,666 s each on 8 vCPUs (AMD EPYC, Intel Xeon).", "search for forms and paths on the learned potential PET-MAD, 2 runs (186 to 188 atoms): 5,662 to 6,315 s each on 16 vCPUs (AMD EPYC).", "force constants on the learned potential PET-MAD, from which DFT's optimiser starts, 11 runs (186 to 187 atoms): 56 to 682 s each on 8 vCPUs (AMD EPYC, Intel Xeon).", "r²SCAN relaxations of forms, paths and saddles in the DFT code, 12 runs (186 to 187 atoms): 20 to 255 s each on one H100.", "r²SCAN single point, with a search for lower electronic states, in the DFT code, 18 runs (107 to 187 atoms): 36 to 143 s each on one H100.", "PBEsol stresses of the perfect crystal, for its lattice, in the DFT code (1 atoms): 6 s on 16 vCPUs (AMD EPYC).", "PBEsol single point, with a search for lower electronic states, in the DFT code, 7 runs (107 to 187 atoms): 23 to 60 s each on one H100.", "RPBE stresses of the perfect crystal, for its lattice, in the DFT code (1 atoms): 5 s on 16 vCPUs (AMD EPYC).", "RPBE single point, with a search for lower electronic states, in the DFT code, 7 runs (107 to 187 atoms): 24 to 72 s each on one H100.", "r²SCAN single point, with a search for lower electronic states, in the DFT code (187 atoms): 194 s on one H200.", "PBEsol single point, with a search for lower electronic states, in the DFT code, 2 runs (108 to 187 atoms): 21 to 102 s each on one H200.", "RPBE single point, with a search for lower electronic states, in the DFT code, 2 runs (108 to 187 atoms): 22 to 104 s each on one H200.", "r²SCAN relaxations of forms, paths and saddles in the DFT code, 18 runs (107 to 109 atoms): 94 to 2,979 s each on 8 vCPUs (AMD EPYC, Intel Xeon).", "r²SCAN single point, with a search for lower electronic states, in the DFT code, 2 runs (108 to 109 atoms): 360 to 570 s each on 16 vCPUs (AMD EPYC, Intel Xeon).", "PBEsol single point, with a search for lower electronic states, in the DFT code, 2 runs (108 to 109 atoms): 244 to 391 s each on 16 vCPUs (Intel Xeon).", "RPBE single point, with a search for lower electronic states, in the DFT code, 2 runs (108 to 109 atoms): 370 to 612 s each on 16 vCPUs (AMD EPYC, Intel Xeon)."]}